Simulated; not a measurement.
{"subject": "Diffusion of Pd along the coincidence interface of Rh(111) with O-terminated α-quartz SiO2(0001)", "series": ["Solutes and the host's own atoms diffusing along the coincidence interface of Rh(111) with O-terminated α-quartz SiO2(0001), in which the moving element changes", "Diffusion of Pd along interfaces of Rh (fcc), in which the liner or cap changes"], "method": "Plane-wave PAW r²SCAN, at a cutoff of 540 eV, with no spin–orbit coupling, zero-point energy, tunnelling or entropy. The periodic cell has 160 sites and one defect, 9.7 Å from its images. Its size is fixed, as are the atoms at its second interface, 14.8 Å away through the Rh and 11.1 Å on the other side. The perfect crystal's cell has 108 sites, and meshes that are about as dense. A learned potential proposed the defect's forms and the hops between them, some of several atoms at once, from 4.5 Å into the Rh, where heights are negative, to 1.0 Å beyond the interface. The guest wasn't tried on the sites of the SiO2 or inside that, where it may lie lower. An optimiser of ours then relaxed on r²SCAN's forces the forms that might be lowest, and the forms and saddles of the lowest routes, aiming at 0.03 eV/Å, on 6 k-points and with a Gaussian smearing of 0.25 eV. Those runs had no spin. It passed by those of the host's hops that the potential, corrected by the case's DFT results, put about 0.3 eV or more under their route's top. For some lesser hop it found only a path that stays under the route's top, and no saddle. Hops in which atoms pass from site to site in a ring round the cell were left out. Each relaxed hop was traced from end to end, in steps that move no atom by more than about 1 Å, so a short one may have no points but its ends and its top. No frequencies were calculated. Each energy is a single point on 28 k-points, with a search for lower electronic states, extrapolated from a smearing of 0.15 eV. There the program solves a few k-points and interpolates to the rest, and the search's trials take a coarser mesh. The other methods are such single points on r²SCAN's deciding structures, on 28 k-points, scaled to their own volume of Rh: PBEsol (510 eV, lengths × 0.9943) and RPBE (510 eV, lengths × 1.0142). Lengths, charges and moments are r²SCAN's. A route is a chain of hops that carries Pd on without end, at least partly along the named direction, and its migration barrier is its highest point over that defect's lowest form. A guest and its vacancy or extra atom travel together, within about half the cell's width, so routes on which they part are left out. Each activation energy counts from the lowest state in its own cell, so where the interface binds the mover it can have a higher one than the crystal and still carry more. An activation energy adds the cost of forming that defect from the lowest state of Pd in the same cell, with the host's atoms taken from or given to the perfect crystal.", "known_errors": "In random cases without a gap, a second search, twice as hard and on another potential, changed the easiest direction's value by 0.03 eV on average (2% of the mean value), and by over 0.1 eV in 4 of 32, and the other direction's by 0.02 eV on average (1% of the mean value), and by over 0.1 eV in 3 of 32. In tests, mostly of metals' grain boundaries, a new search in a cell of about twice the area changed the easiest direction's value by 0.15 eV on average (8% of the mean value), and by over 0.1 eV in 7 of 12, and the other direction's by 0.13 eV on average (6% of the mean value), and by over 0.1 eV in 3 of 11. One ordered boundary or interface at 0 K isn't a real one, which is more disordered and has many routes.", "lab_check": "This sort missed its lab check, of activation energies along wires' interfaces. Differences between liners or caps were off by 0.39 eV, or 128% of their measured size. Real liners and caps are often amorphous, and ours are crystals.", "clean_interface": {"method": "r²SCAN", "surface_cells_of_wire_and_partner": [13, 4], "angle_between_their_shortest_lattice_vectors_deg": 13.9, "wire_strain_percent": 0, "partner_principal_strains_percent": [-1.5, -1.5], "wire_thickness_A": 14.8, "partner_thickness_A": 11.1, "wire_atoms_in_a_full_layer": 13, "wire_atoms_added_at_the_interface": 1, "wires_outer_layers": [{"atoms": 1, "spacing_from_the_partners_first_layer_A": -0.61}, {"atoms": 13, "spacing_from_the_partners_first_layer_A": 1.71}], "pairs_across_the_interface": {"Rh-O": {"shortest_A": 1.97, "within_2.5_A": {"pairs_per_nm2": 20.9, "mean_A": 2.13}}, "Rh-Si": {"shortest_A": 2.73, "within_3.04_A": {"pairs_per_nm2": 3.7, "mean_A": 2.9}}}, "work_of_parting_one_layer_within_the_wire_J_m2": 4.72, "found_by": "learned potentials' searches over translations and the number of the wire's atoms, with the lowest forms relaxed in r²SCAN. The orientation and termination were chosen, and the interface was kept sharp."}, "in_the_perfect_crystal": [{"defect": "Pd on a site", "searched": {"PET-MAD": {"starts": 5, "forms": 1}, "r²SCAN": {"forms": 1}}, "forms": [{"form": "A", "Pd": {"neighbours_A": {"Rh": [2.71, 2.71, 2.71, 2.71, 2.71, 2.71, 2.71, 2.71, 2.71, 2.71, 2.71, 2.71]}, "next_atom_beyond_those_A": 3.79, "Voronoi_volume_A3": 14.0, "from_the_nearest_Rh_site_A": 0.0, "Bader_charge_e": -0.09}, "over_the_lowest_form_eV": {"r²SCAN": 0.0}}], "lowest_form_over_the_lowest_state_of_Pd_here_eV": {"r²SCAN": 0.0, "PBEsol": 0.0, "RPBE": 0.0}}, {"defect": "Pd in place of Rh, with one Rh vacancy", "searched": {"PET-MAD": {"starts": 20, "forms": 5, "paths": 15}, "r²SCAN": {"forms": 4, "paths": 2, "further_tops_looked_at": 4}}, "forms": [{"form": "A", "Pd": {"neighbours_A": {"Rh": [2.66, 2.66, 2.66, 2.66, 2.7, 2.7, 2.73, 2.73, 2.73, 2.73, 2.78]}, "next_atom_beyond_those_A": 3.71, "Voronoi_volume_A3": 15.1, "from_the_nearest_Rh_site_A": 0.08, "Bader_charge_e": -0.08}, "emptiest_Rh_site_before_it_was_emptied": {"neighbours_A": {"Rh": [2.69, 2.69, 2.69, 2.69, 2.69, 2.69, 2.69, 2.69, 2.69, 2.69, 2.69, 2.69]}, "next_atom_beyond_those_A": 3.8, "Voronoi_volume_A3": 13.7}, "nearest_atom_to_that_site_now_A": 2.61, "Pd_to_that_A": 2.61, "over_the_lowest_form_eV": {"r²SCAN": 0.0}}, {"form": "B", "Pd": {"neighbours_A": {"Rh": [2.7, 2.7, 2.7, 2.7, 2.7, 2.71, 2.71, 2.71, 2.72, 2.72, 2.72, 2.72]}, "next_atom_beyond_those_A": 3.79, "Voronoi_volume_A3": 14.1, "from_the_nearest_Rh_site_A": 0.01, "Bader_charge_e": -0.09}, "emptiest_Rh_site_before_it_was_emptied": {"neighbours_A": {"Rh": [2.69, 2.69, 2.69, 2.69, 2.69, 2.69, 2.69, 2.69, 2.69, 2.69, 2.69, 2.69]}, "next_atom_beyond_those_A": 3.8, "Voronoi_volume_A3": 13.7}, "nearest_atom_to_that_site_now_A": 2.63, "Pd_to_that_A": 4.65, "over_the_lowest_form_eV": {"r²SCAN": 0.06}}, {"form": "C", "Pd": {"neighbours_A": {"Rh": [2.7, 2.7, 2.71, 2.71, 2.71, 2.71, 2.71, 2.71, 2.71, 2.71, 2.72, 2.72]}, "next_atom_beyond_those_A": 3.79, "Voronoi_volume_A3": 14.1, "from_the_nearest_Rh_site_A": 0.0, "Bader_charge_e": -0.09}, "emptiest_Rh_site_before_it_was_emptied": {"neighbours_A": {"Rh": [2.69, 2.69, 2.69, 2.69, 2.69, 2.69, 2.69, 2.69, 2.69, 2.69, 2.69, 2.69]}, "next_atom_beyond_those_A": 3.8, "Voronoi_volume_A3": 13.7}, "nearest_atom_to_that_site_now_A": 2.64, "Pd_to_that_A": 6.01, "over_the_lowest_form_eV": {"r²SCAN": 0.1}}], "lowest_form_over_the_lowest_state_of_Pd_here_eV": {"r²SCAN": 1.71, "PBEsol": 1.94, "RPBE": 1.6}, "main_hops": [{"hop": 1, "between_forms": ["A", "A"], "atoms_that_move_A": [["Pd", 2.53]], "Pd_at_the_top": {"neighbours_A": {"Rh": [2.49, 2.49, 2.49, 2.49, 2.92, 2.93, 2.93, 2.93]}, "next_atom_beyond_those_A": 3.52, "Voronoi_volume_A3": 17.5, "Bader_charge_e": -0.01}, "top_over_its_two_ends_eV": {"r²SCAN": [1.47, 1.47]}, "top_over_the_lowest_form_eV": {"r²SCAN": 1.47}}, {"hop": 2, "between_forms": ["A", "B"], "atoms_that_move_A": [["Rh", 2.59]], "Rh_at_the_top": {"neighbours_A": {"Rh": [2.46, 2.46, 2.46, 2.47, 2.89, 2.9, 2.91, 2.92]}, "next_atom_beyond_those_A": 3.49, "Voronoi_volume_A3": 17.2, "Bader_charge_e": 0.08}, "top_over_its_two_ends_eV": {"r²SCAN": [1.86, 1.8]}, "top_over_the_lowest_form_eV": {"r²SCAN": 1.86}}], "lowest_route_in_any_direction": {"hops_in_a_repeat": 7, "repeat_A": 2.69, "highest_hop": 2, "migration_barrier_eV": {"r²SCAN": 1.86, "PBEsol": 2.0, "RPBE": 1.72}}}, {"defect": "Pd as an interstitial, or on a site beside an interstitial Rh atom", "not_calculated": "The learned potential put this defect's forms, and any routes that it found, over 1 eV above another's."}], "at_the_interface": [{"defect": "Pd on a site", "searched": {"PET-MAD": {"starts": 42, "forms": 26}, "r²SCAN": {"forms": 2}}, "forms": [{"form": "A", "Pd": {"height_A": -0.85, "neighbours_A": {"Rh": [2.69, 2.69, 2.7, 2.72, 2.73, 2.73, 2.74, 2.74, 2.75], "O": [2.95, 3.09, 3.24, 3.36], "Si": [3.33]}, "next_atom_beyond_those_A": 3.71, "Voronoi_volume_A3": 16.4, "from_the_nearest_Rh_site_A": 0.13, "Bader_charge_e": 0.01}, "host_atoms_well_off_their_sites": 1, "over_the_lowest_form_eV": {"r²SCAN": 0.0}}], "lowest_form_over_the_lowest_state_of_Pd_here_eV": {"r²SCAN": 0.0, "PBEsol": 0.0, "RPBE": 0.0}}, {"defect": "Pd in place of Rh, with one Rh vacancy", "searched": {"PET-MAD": {"starts": 292, "forms": 331, "paths": 533}, "r²SCAN": {"forms": 33, "paths": 25, "further_tops_looked_at": 16}}, "forms": [{"form": "A", "Pd": {"height_A": -0.87, "neighbours_A": {"Rh": [2.66, 2.67, 2.69, 2.72, 2.73, 2.74, 2.75, 2.79], "O": [2.88, 3.14, 3.26]}, "next_atom_beyond_those_A": 3.38, "Voronoi_volume_A3": 17.8, "from_the_nearest_Rh_site_A": 0.16, "Bader_charge_e": 0.02}, "emptiest_Rh_site_before_it_was_emptied": {"height_A": -1.03, "neighbours_A": {"O": [2.17, 2.79], "Rh": [2.56, 2.61, 2.63, 2.64, 2.65, 2.68, 2.69, 2.71, 2.79], "Si": [3.04]}, "next_atom_beyond_those_A": 3.39, "Voronoi_volume_A3": 13.6}, "nearest_atom_to_that_site_now_A": 2.4, "Pd_to_that_A": 2.59, "host_atoms_well_off_their_sites": 1, "over_the_lowest_form_eV": {"r²SCAN": 0.0}}, {"form": "B", "Pd": {"height_A": -0.98, "neighbours_A": {"O": [2.45, 2.6], "Rh": [2.6, 2.61, 2.64, 2.74, 2.75, 2.75, 2.77, 2.79], "Si": [3.02]}, "next_atom_beyond_those_A": 3.34, "Voronoi_volume_A3": 16.7, "from_the_nearest_Rh_site_A": 0.13, "Bader_charge_e": 0.08}, "emptiest_Rh_site_before_it_was_emptied": {"height_A": -0.91, "neighbours_A": {"O": [2.27], "Rh": [2.61, 2.64, 2.65, 2.65, 2.69, 2.7, 2.74, 2.77, 2.79]}, "next_atom_beyond_those_A": 3.1, "Voronoi_volume_A3": 14.9}, "nearest_atom_to_that_site_now_A": 2.54, "Pd_to_that_A": 2.57, "over_the_lowest_form_eV": {"r²SCAN": 0.46}}, {"form": "C", "Pd": {"height_A": -0.84, "neighbours_A": {"O": [2.16, 2.21]}, "next_atom_beyond_those_A": 2.7, "Voronoi_volume_A3": 14.0, "from_the_nearest_Rh_site_A": 0.13, "Bader_charge_e": 0.27}, "emptiest_Rh_site_before_it_was_emptied": {"height_A": -1.03, "neighbours_A": {"O": [2.17, 2.79], "Rh": [2.56, 2.61, 2.63, 2.64, 2.65, 2.68, 2.69, 2.71, 2.79], "Si": [3.04]}, "next_atom_beyond_those_A": 3.39, "Voronoi_volume_A3": 13.6}, "nearest_atom_to_that_site_now_A": 2.42, "Pd_to_that_A": 2.78, "host_atoms_well_off_their_sites": 1, "over_the_lowest_form_eV": {"r²SCAN": 0.55}}, {"form": "D", "Pd": {"height_A": -0.95, "neighbours_A": {"O": [2.23, 2.7], "Rh": [2.6, 2.64, 2.66, 2.67, 2.69, 2.72, 2.75, 2.84], "Si": [2.95]}, "next_atom_beyond_those_A": 3.42, "Voronoi_volume_A3": 14.9, "from_the_nearest_Rh_site_A": 0.2, "Bader_charge_e": 0.13}, "emptiest_Rh_site_before_it_was_emptied": {"height_A": -0.73, "neighbours_A": {"O": [2.08, 2.11]}, "next_atom_beyond_those_A": 2.65, "Voronoi_volume_A3": 13.0}, "nearest_atom_to_that_site_now_A": 1.96, "Pd_to_that_A": 2.6, "host_atoms_well_off_their_sites": 1, "over_the_lowest_form_eV": {"r²SCAN": 0.93}}], "lowest_form_over_the_lowest_state_of_Pd_here_eV": {"r²SCAN": 0.28, "PBEsol": 0.37, "RPBE": 0.11}, "main_hops": [{"hop": 1, "between_forms": ["D", "C"], "atoms_that_move_A": [["Pd", 2.6]], "Pd_at_the_top": {"height_A": -0.82, "neighbours_A": {"O": [2.07], "Rh": [2.44, 2.49, 2.51]}, "next_atom_beyond_those_A": 2.81, "Voronoi_volume_A3": 17.1, "Bader_charge_e": 0.26}, "top_over_its_two_ends_eV": {"r²SCAN": [0.94, 1.32]}, "top_over_the_lowest_form_eV": {"r²SCAN": 1.87}}, {"hop": 2, "between_forms": ["one that isn't listed", "one that isn't listed"], "atoms_that_move_A": [["Rh", 2.55]], "Rh_at_the_top": {"height_A": -1.09, "neighbours_A": {"O": [1.99]}, "next_atom_beyond_those_A": 2.4, "Voronoi_volume_A3": 15.6, "Bader_charge_e": 0.37}, "top_over_the_lowest_form_eV": {"r²SCAN": 2.12}}, {"hop": 3, "between_forms": ["one that isn't listed", "one that isn't listed"], "atoms_that_move_A": [["Rh", 2.52]], "Rh_at_the_top": {"height_A": -1.08, "neighbours_A": {"O": [2.03], "Rh": [2.39, 2.43, 2.51, 2.64, 2.75]}, "next_atom_beyond_those_A": 3.0, "Voronoi_volume_A3": 15.9, "Bader_charge_e": 0.36, "moment_muB": 0.36}, "top_over_the_lowest_form_eV": {"r²SCAN": 2.19}}, {"hop": 4, "between_forms": ["C", "one that isn't listed"], "atoms_that_move_A": [["Rh", 2.62]], "Rh_at_the_top": {"height_A": -1.03, "neighbours_A": {"O": [2.08, 2.44], "Rh": [2.43, 2.47, 2.63, 2.79], "Pd": [2.46], "Si": [2.9]}, "next_atom_beyond_those_A": 3.39, "Voronoi_volume_A3": 15.7, "Bader_charge_e": 0.35}, "top_over_the_lowest_form_eV": {"r²SCAN": 2.19}}, {"hop": 5, "between_forms": ["B", "D"], "atoms_that_move_A": [["Rh", 2.71]], "Rh_at_the_top": {"height_A": -1.04, "neighbours_A": {"O": [2.14, 2.92], "Rh": [2.38, 2.43, 2.7, 2.7], "Pd": [2.54]}, "next_atom_beyond_those_A": 3.32, "Voronoi_volume_A3": 17.1, "Bader_charge_e": 0.32}, "top_over_its_two_ends_eV": {"r²SCAN": [1.74, 1.27]}, "top_over_the_lowest_form_eV": {"r²SCAN": 2.2}}], "lowest_route_along_[-101]": {"hops_in_a_repeat": 21, "repeat_A": {"[-101]": 2.69, "[1-21]": 9.31}, "highest_hop": 5, "migration_barrier_eV": {"r²SCAN": 2.2, "PBEsol": 2.26, "RPBE": 2.01}}, "lowest_route_along_[1-21]": {"hops_in_a_repeat": 21, "repeat_A": {"[-101]": 2.69, "[1-21]": 9.31}, "highest_hop": 5, "migration_barrier_eV": {"r²SCAN": 2.2, "PBEsol": 2.26, "RPBE": 2.01}}}, {"defect": "Pd as an interstitial, or on a site beside an interstitial Rh atom", "searched": {"PET-MAD": {"starts": 318, "forms": 132, "paths": 822}, "r²SCAN": {"forms": 19, "paths": 5, "further_tops_looked_at": 12}}, "forms": [{"form": "A", "Pd": {"height_A": 1.14, "neighbours_A": {"O": [1.97, 2.02]}, "next_atom_beyond_those_A": 2.26, "Voronoi_volume_A3": 13.4, "from_the_nearest_Rh_site_A": 2.32, "Bader_charge_e": 0.57}, "host_atoms_well_off_their_sites": 1, "over_the_lowest_form_eV": {"r²SCAN": 0.0}}, {"form": "B", "Pd": {"height_A": 1.09, "neighbours_A": {"O": [1.97, 2.02]}, "next_atom_beyond_those_A": 2.52, "Voronoi_volume_A3": 13.1, "from_the_nearest_Rh_site_A": 2.36, "Bader_charge_e": 0.52}, "host_atoms_well_off_their_sites": 4, "over_the_lowest_form_eV": {"r²SCAN": 0.63}}, {"form": "C", "Pd": {"height_A": 1.39, "neighbours_A": {"O": [2.05, 2.13]}, "next_atom_beyond_those_A": 2.66, "Voronoi_volume_A3": 14.9, "from_the_nearest_Rh_site_A": 2.55, "Bader_charge_e": 0.4, "moment_muB": 0.28}, "over_the_lowest_form_eV": {"r²SCAN": 0.79}}], "lowest_form_over_the_lowest_state_of_Pd_here_eV": {"r²SCAN": 0.83, "PBEsol": 1.11, "RPBE": 1.15}, "main_hops": [{"hop": 1, "between_forms": ["B", "C"], "atoms_that_move_A": [["Pd", 3.2], ["O", 1.03], ["O", 1.0], ["O", 0.9], ["O", 0.89]], "Pd_at_the_top": {"height_A": 0.92, "neighbours_A": {"O": [2.18, 2.21, 2.51, 2.66], "Rh": [2.32]}, "next_atom_beyond_those_A": 2.76, "Voronoi_volume_A3": 13.1, "Bader_charge_e": 0.47, "moment_muB": 0.35}, "top_over_its_two_ends_eV": {"r²SCAN": [1.21, 1.05]}, "top_over_the_lowest_form_eV": {"r²SCAN": 1.84}}], "lowest_route_along_[-101]": {"hops_in_a_repeat": 8, "repeat_A": {"[-101]": 6.72, "[1-21]": 6.98}, "highest_hop": 1, "migration_barrier_eV": {"r²SCAN": 1.84, "PBEsol": 1.75, "RPBE": 1.49}}, "lowest_route_along_[1-21]": {"hops_in_a_repeat": 8, "repeat_A": {"[-101]": 6.72, "[1-21]": 6.98}, "highest_hop": 1, "migration_barrier_eV": {"r²SCAN": 1.84, "PBEsol": 1.75, "RPBE": 1.49}}}], "result": {"in the perfect crystal": {"carried_in_r²SCAN_by": "Pd in place of Rh, with one Rh vacancy", "activation_energy_eV": {"r²SCAN": 3.57, "PBEsol": 3.94, "RPBE": 3.31}}, "along [-101]": {"carried_in_r²SCAN_by": "Pd in place of Rh, with one Rh vacancy", "activation_energy_eV": {"r²SCAN": 2.48, "PBEsol": 2.63, "RPBE": 2.12}}, "along [1-21]": {"carried_in_r²SCAN_by": "Pd in place of Rh, with one Rh vacancy", "activation_energy_eV": {"r²SCAN": 2.48, "PBEsol": 2.63, "RPBE": 2.12}}, "segregation_energy_eV_negative_if_bound": {"r²SCAN": -0.53, "PBEsol": -0.5, "RPBE": -0.55}, "easiest_top_over_the_lowest_state_in_the_perfect_crystal_eV": {"r²SCAN": 1.95, "PBEsol": 2.12, "RPBE": 1.57}, "easiest_direction_less_the_perfect_crystal_eV": {"r²SCAN": -1.09, "PBEsol": -1.31, "RPBE": -1.2}, "agreement": "The methods agree on the sign. In r²SCAN, PBEsol and RPBE the activation energy is lower along the interface. They span 0.22 eV, or 17% of the largest.", "with_the_segregation_energy_counted": {"about": "That difference plus the segregation energy is the change in the activation energy of the flux of Pd, while it's dilute and in equilibrium with the perfect crystal. A strongly bound one soon fills its sites, and then gains less.", "easiest_direction_less_the_perfect_crystal_eV": {"r²SCAN": -1.62, "PBEsol": -1.82, "RPBE": -1.74}, "agreement": "The methods agree on the sign. In r²SCAN, PBEsol and RPBE that flux has a lower activation energy along the interface. They span 0.20 eV, or 11% of the largest."}, "log10_rates": {"about": "The common logarithm of (kT/h) exp(−E/kT), per second, with that activation energy as E. The prefactor is assumed, and entropies and correlation are left out, so it may be off by a few powers of ten.", "at_100_C": {"easiest direction": {"r²SCAN": -20.6, "PBEsol": -22.6, "RPBE": -15.7, "spread": 6.9}, "perfect crystal": {"r²SCAN": -35.3, "PBEsol": -40.3, "RPBE": -31.8, "spread": 8.5}}, "at_400_C": {"easiest direction": {"r²SCAN": -5.4, "PBEsol": -6.5, "RPBE": -2.7, "spread": 3.8}, "perfect crystal": {"r²SCAN": -13.6, "PBEsol": -16.4, "RPBE": -11.6, "spread": 4.8}}}}, "structures": {"of": "Pd in place of Rh, with one Rh vacancy, at the interface, relaxed in r²SCAN", "cell_A": [[9.4058, 2.3273, 0.0], [-6.7184, 6.982, 0.0], [1.2485, 0.1723, 25.9086]], "interface_at_z_A": 12.95, "symbols": "Si Si Si Si O O O O O O O O Rh Rh Rh Rh Rh Rh Rh Rh Rh Rh Rh Rh Rh O O O O O O O O Si Si Si Si O O O O O O O O Si Si Si Si O O O O O O O O Si Si Si Si O O O O O O O O Si Si Si Si O O O O O O O O Rh Rh Rh Rh Rh Rh Rh Rh Rh Rh Rh Rh Rh Rh Rh Rh Rh Rh Rh Rh Rh Rh Rh Rh Rh Rh Rh Rh Rh Rh Rh Rh Rh Rh Rh Rh Rh Rh Rh Rh Rh Rh Rh Rh Rh Rh Rh Rh Rh Rh Rh Rh Rh Rh Rh Rh Rh Rh Rh Rh Rh Rh Rh Rh Rh Rh Rh Rh Rh Rh Rh Rh Rh Rh Rh Rh Rh Pd", "lowest_form_A": [[6.76, 2.8, 22.11], [3.54, 5.82, 22.06], [2.09, 1.31, 22.21], [-1.37, 5.14, 22.06], [6.55, 1.61, 23.21], [3.37, 4.38, 22.75], [-4.51, 6.91, 23.08], [-1.42, 3.8, 22.94], [-1.53, 6.42, 23.09], [1.36, 2.38, 23.24], [3.61, 6.9, 23.31], [6.4, 4.16, 22.87], [-2.98, 6.44, 24.56], [2.43, 1.87, 24.94], [1.06, 4.14, 24.84], [-0.33, 6.39, 24.82], [5.12, 1.81, 24.82], [3.71, 4.15, 24.73], [2.33, 6.46, 24.86], [1.05, 8.77, 24.84], [6.4, 4.16, 24.82], [5.03, 6.44, 24.83], [3.72, 8.83, 24.82], [-0.25, 1.8, 24.83], [-1.66, 4.07, 24.86], [5.36, 1.38, 13.77], [1.2, 4.0, 13.76], [9.45, 1.81, 13.99], [5.45, 5.97, 13.62], [0.47, 6.52, 14.12], [3.97, 3.52, 13.54], [-3.64, 6.21, 14.2], [7.99, 4.1, 13.96], [1.22, 5.25, 14.82], [4.49, 2.47, 14.64], [-3.59, 4.68, 14.8], [8.9, 3.08, 14.83], [5.49, 3.18, 15.69], [2.69, 5.74, 15.28], [0.74, 1.6, 15.44], [-1.98, 4.67, 15.29], [0.44, 4.82, 16.17], [3.34, 1.71, 15.5], [5.02, 6.55, 16.12], [8.04, 2.53, 16.09], [6.58, 2.59, 16.74], [3.55, 6.09, 16.6], [2.02, 1.5, 16.42], [-1.06, 4.59, 16.68], [-0.59, 8.07, 17.16], [3.57, 4.78, 17.53], [-4.76, 7.07, 17.22], [-1.26, 3.14, 17.31], [-1.47, 5.74, 17.75], [1.99, 2.66, 17.54], [3.01, 7.32, 17.49], [6.6, 3.5, 18.06], [-0.96, 7.14, 18.42], [2.65, 3.81, 18.44], [3.77, 8.53, 18.28], [7.31, 4.86, 18.56], [-2.14, 7.8, 19.3], [1.45, 4.6, 19.16], [9.31, 2.38, 19.01], [6.19, 5.91, 18.98], [0.34, 6.92, 19.37], [3.6, 3.22, 19.59], [4.76, 7.99, 19.44], [-1.1, 2.28, 19.81], [1.07, 5.75, 20.22], [4.38, 2.05, 20.35], [5.68, 6.89, 20.15], [9.11, 3.3, 20.32], [5.82, 2.58, 20.82], [2.36, 6.28, 21.03], [1.17, 1.29, 20.88], [-2.5, 5.28, 20.91], [0.06, 5.18, 21.33], [3.57, 1.61, 21.67], [4.89, 6.0, 21.22], [8.28, 2.65, 21.54], [-2.92, 5.53, 1.05], [2.51, 0.88, 1.05], [1.16, 3.21, 1.11], [-0.21, 5.52, 1.03], [-1.54, 7.84, 1.12], [3.83, 3.21, 1.04], [2.49, 5.52, 1.12], [1.16, 7.87, 1.05], [6.53, 3.22, 1.04], [5.15, 5.53, 1.05], [3.85, 7.86, 1.06], [-0.19, 0.86, 1.11], [-1.56, 3.21, 1.11], [-1.55, 4.74, 3.29], [-2.87, 7.07, 3.29], [2.5, 2.41, 3.26], [1.15, 4.75, 3.28], [-0.2, 7.06, 3.26], [5.19, 2.41, 3.28], [3.84, 4.74, 3.26], [2.5, 7.06, 3.3], [7.87, 2.41, 3.25], [6.53, 4.74, 3.28], [-4.23, 4.75, 3.24], [-5.56, 7.07, 3.26], [-0.19, 2.42, 3.28], [-0.17, 3.97, 5.47], [-1.53, 6.3, 5.47], [3.84, 1.65, 5.48], [2.51, 3.98, 5.46], [1.17, 6.31, 5.47], [6.53, 1.65, 5.47], [5.18, 3.97, 5.47], [3.84, 6.3, 5.48], [2.5, 8.63, 5.47], [7.87, 3.96, 5.47], [-2.87, 3.98, 5.48], [-4.22, 6.3, 5.47], [1.16, 1.65, 5.47], [1.16, 3.21, 7.67], [-0.17, 5.54, 7.64], [-1.53, 7.86, 7.68], [3.84, 3.2, 7.68], [2.51, 5.53, 7.71], [1.17, 7.86, 7.66], [6.54, 3.2, 7.67], [5.2, 5.54, 7.65], [3.85, 7.86, 7.7], [-0.17, 0.88, 7.66], [-1.5, 3.2, 7.66], [-2.86, 5.52, 7.67], [2.5, 0.88, 7.68], [2.53, 2.42, 9.87], [1.19, 4.75, 9.9], [-0.18, 7.08, 9.82], [5.17, 2.41, 9.87], [3.83, 4.74, 9.87], [2.52, 7.07, 9.94], [7.87, 2.39, 9.91], [6.53, 4.72, 9.85], [5.2, 7.08, 9.83], [-5.54, 7.07, 9.9], [-0.19, 2.4, 9.85], [-1.49, 4.7, 9.86], [-2.88, 7.1, 9.86], [2.52, 4.08, 12.14], [1.11, 6.4, 12.07], [6.42, 1.65, 12.0], [5.22, 3.95, 11.94], [3.9, 6.37, 12.03], [2.52, 8.64, 12.05], [7.86, 3.98, 12.01], [-2.82, 3.98, 11.94], [-4.16, 6.32, 12.06], [-0.16, 4.01, 12.02], [-1.54, 6.26, 11.88], [-1.57, 6.49, 14.3], [1.25, 1.66, 12.08]], "top_of_the_easiest_route_A": [[6.76, 2.8, 22.11], [3.54, 5.82, 22.06], [2.09, 1.31, 22.21], [-1.37, 5.14, 22.06], [6.55, 1.61, 23.21], [3.37, 4.38, 22.75], [-4.51, 6.91, 23.08], [-1.42, 3.8, 22.94], [-1.53, 6.42, 23.09], [1.36, 2.38, 23.24], [3.61, 6.9, 23.31], [6.4, 4.16, 22.87], [-2.98, 6.44, 24.56], [2.43, 1.87, 24.94], [1.06, 4.14, 24.84], [-0.33, 6.39, 24.82], [5.12, 1.81, 24.82], [3.71, 4.15, 24.73], [2.33, 6.46, 24.86], [1.05, 8.77, 24.84], [6.4, 4.16, 24.82], [5.03, 6.44, 24.83], [3.72, 8.83, 24.82], [-0.25, 1.8, 24.83], [-1.66, 4.07, 24.86], [5.58, 1.38, 13.96], [1.08, 3.94, 13.76], [9.5, 1.85, 13.97], [5.41, 5.98, 13.64], [0.56, 6.49, 14.13], [3.96, 3.33, 13.53], [-3.58, 6.2, 14.23], [8.09, 4.16, 13.95], [1.26, 5.18, 14.81], [4.58, 2.45, 14.74], [-3.57, 4.68, 14.82], [8.99, 3.13, 14.82], [5.55, 3.26, 15.75], [2.75, 5.62, 15.26], [0.86, 1.6, 15.44], [-1.95, 4.64, 15.31], [0.48, 4.84, 16.2], [3.48, 1.67, 15.63], [5.04, 6.56, 16.14], [8.11, 2.6, 16.08], [6.66, 2.63, 16.75], [3.56, 6.07, 16.6], [2.08, 1.49, 16.46], [-1.02, 4.61, 16.7], [-0.5, 8.11, 17.16], [3.6, 4.8, 17.58], [-4.74, 7.06, 17.25], [-1.2, 3.17, 17.36], [-1.45, 5.79, 17.72], [2.02, 2.66, 17.56], [3.0, 7.32, 17.45], [6.67, 3.52, 18.1], [-0.93, 7.18, 18.41], [2.66, 3.83, 18.46], [3.75, 8.51, 18.27], [7.35, 4.88, 18.6], [-2.13, 7.85, 19.26], [1.43, 4.63, 19.14], [9.3, 2.36, 19.01], [6.22, 5.93, 19.0], [0.33, 6.95, 19.4], [3.58, 3.26, 19.64], [4.72, 7.96, 19.44], [-1.07, 2.3, 19.85], [1.06, 5.77, 20.23], [4.38, 2.06, 20.35], [5.68, 6.89, 20.16], [9.11, 3.28, 20.32], [5.82, 2.58, 20.82], [2.36, 6.28, 21.03], [1.18, 1.27, 20.88], [-2.51, 5.29, 20.92], [0.06, 5.18, 21.33], [3.58, 1.6, 21.67], [4.9, 5.99, 21.22], [8.28, 2.64, 21.54], [-2.92, 5.53, 1.05], [2.51, 0.88, 1.05], [1.16, 3.22, 1.11], [-0.21, 5.53, 1.03], [-1.54, 7.85, 1.12], [3.83, 3.21, 1.04], [2.48, 5.53, 1.12], [1.16, 7.87, 1.05], [6.52, 3.22, 1.04], [5.14, 5.53, 1.05], [3.85, 7.87, 1.06], [-0.19, 0.86, 1.11], [-1.56, 3.21, 1.11], [-1.55, 4.74, 3.28], [-2.88, 7.07, 3.29], [2.49, 2.42, 3.26], [1.14, 4.76, 3.28], [-0.2, 7.07, 3.26], [5.18, 2.42, 3.28], [3.84, 4.75, 3.26], [2.49, 7.07, 3.3], [7.86, 2.42, 3.25], [6.53, 4.75, 3.27], [-4.23, 4.76, 3.24], [-5.57, 7.08, 3.26], [-0.2, 2.43, 3.27], [-0.19, 3.99, 5.47], [-1.53, 6.3, 5.48], [3.84, 1.65, 5.46], [2.5, 3.99, 5.46], [1.16, 6.32, 5.47], [6.52, 1.66, 5.47], [5.18, 3.99, 5.46], [3.83, 6.32, 5.49], [2.49, 8.65, 5.48], [7.87, 3.98, 5.47], [-2.89, 3.98, 5.48], [-4.22, 6.31, 5.46], [1.15, 1.66, 5.46], [1.15, 3.22, 7.65], [-0.18, 5.55, 7.66], [-1.54, 7.87, 7.68], [3.84, 3.23, 7.64], [2.49, 5.54, 7.72], [1.16, 7.88, 7.67], [6.54, 3.22, 7.67], [5.19, 5.55, 7.65], [3.83, 7.87, 7.69], [-0.19, 0.9, 7.68], [-1.52, 3.23, 7.67], [-2.88, 5.54, 7.66], [2.48, 0.88, 7.64], [2.51, 2.42, 9.74], [1.17, 4.76, 9.93], [-0.17, 7.1, 9.82], [5.2, 2.46, 9.82], [3.84, 4.76, 9.87], [2.5, 7.07, 9.95], [7.89, 2.43, 9.93], [6.55, 4.74, 9.86], [5.17, 7.1, 9.83], [-5.56, 7.1, 9.91], [-0.16, 2.44, 9.9], [-1.52, 4.74, 9.88], [-2.92, 7.1, 9.82], [1.55, 2.97, 11.91], [1.11, 6.42, 12.08], [6.49, 1.71, 12.05], [5.2, 3.99, 11.97], [3.86, 6.35, 12.04], [2.52, 8.68, 12.04], [7.9, 4.03, 12.02], [-2.91, 4.0, 11.94], [-4.22, 6.34, 12.08], [-0.44, 4.22, 12.31], [-1.58, 6.39, 11.88], [-1.48, 6.46, 14.32], [3.74, 1.69, 11.99]]}, "run_times": ["search for forms and paths on the learned potential PET-MAD, 25 runs (107 to 161 atoms): 2 to 2,401 s each on 8 vCPUs (AMD EPYC, Intel Xeon).", "search for forms and paths on the learned potential PET-MAD, 2 runs (159 to 161 atoms): 6,675 to 6,951 s each on 16 vCPUs (Intel Xeon).", "force constants on the learned potential PET-MAD, from which DFT's optimiser starts, 25 runs (159 to 161 atoms): 47 to 284 s each on 8 vCPUs (AMD EPYC, Intel Xeon).", "r²SCAN relaxations of forms, paths and saddles in the DFT code, 34 runs (159 to 161 atoms): 11 to 440 s each on one H100.", "r²SCAN single point, with a search for lower electronic states, in the DFT code, 21 runs (107 to 161 atoms): 40 to 95 s each on one H100.", "PBEsol stresses of the perfect crystal, for its lattice, in the DFT code (1 atoms): 6 s on 16 vCPUs (AMD EPYC).", "PBEsol single point, with a search for lower electronic states, in the DFT code, 11 runs (107 to 161 atoms): 22 to 35 s each on one H100.", "RPBE stresses of the perfect crystal, for its lattice, in the DFT code (1 atoms): 5 s on 16 vCPUs (AMD EPYC).", "RPBE single point, with a search for lower electronic states, in the DFT code, 10 runs (107 to 161 atoms): 24 to 43 s each on one H100.", "RPBE single point, with a search for lower electronic states, in the DFT code (160 atoms): 27 s on one H200.", "r²SCAN relaxations of forms, paths and saddles in the DFT code, 6 runs (107 to 108 atoms): 253 to 843 s each on 8 vCPUs (AMD EPYC, AMD EPYC 9755, Intel Xeon).", "r²SCAN single point, with a search for lower electronic states, in the DFT code (108 atoms): 37 s on one H200."]}